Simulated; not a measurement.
{"film": "amorphous In₂O₃", "defect": "one added F", "series": "Added F atoms in amorphous In₂O₃, from site to site", "method": "Plane-wave PAW DFT in our DFT code, at the one k-point (¼, ¼, ¼) and at the film's own fixed lattice. r²SCAN found the structures, with the middle of a smooth cutoff at 330 eV in the searches and then at 540 eV. HSE06, DD-PBE0 and HISS are single points at those structures, at 510 eV. DD-PBE0 has 1/ε∞ = 0.243 of exact exchange, by the film's calculated ε∞, and HISS is a double range-separated hybrid. An even number of electrons was relaxed without spin, and then tested for a lower magnetic state in r²SCAN, but not in the hybrids. \"HSE06, relaxed\" is no single point, but has each structure converged again in HSE06. At each charge DFT relaxed starting structures about the site. Where a first round of those gave a form of the wanted sort, with an even number of electrons, a learned potential proposed more. The lowest form of that sort was taken, which needn't be the lowest in the cell. Where hops were searched, it then settled, step by step, into any lower minimum that it reaches with its charge kept, either over less than 0.2 eV or, if that minimum is no hop away, by a way no higher than its lowest hop. The film wasn't annealed about it. Only the ion F⁻ was searched, between the film's atoms or in the place of an O that it pushes out. The first starts lay within about 3.5 Å of the chosen O, and were followed wherever they relaxed to. A hop moves the defect by over 1.5 Å, or changes which anions are bonded to each other. It keeps its charge all the way, and in r²SCAN has a barrier back of at least 0.15 eV. Ways on which the charge leaves for a band weren't aimed at, and don't count. A move of under 2.5 Å counts only if the ion both loses a metal and gains one. Changing places with an O was hardly searched. A hop may only cross the void that it's in, and leaving that can take several times as much, so the lowest doesn't show how mobile it is. A hop's barrier is r²SCAN's highest saddle over the start, with no zero-point energy or correction for images. Where it has several, those within 0.1 eV of that one were tested too, and some lower ones, as where its prefactor is large. Its rate adds the waiting time over any of them that lengthens the wait by a quarter or more in some method. An untested one may still be the slowest. A rate is along that one way, and counts no time in any minimum but the start. A hop's end may fall further. A single hop may be undone, so these aren't the activation energies of diffusion. Climbing-image nudged elastic bands (NEBs) ran towards the likeliest neighbouring minima. A saddle was sought at each hump, and any that converged was relaxed down both sides, until saddles, or NEBs with no hump, joined the two ends, or a few rounds had run. The lowest hops found are given, with each sort of end in turn. Rates are from harmonic transition-state theory with quantum modes and no thermal expansion, times Skodje and Truhlar's tunnelling factor for a parabolic barrier. A prefactor is one saddle's rate divided by exp(−barrier/kT), so it includes the zero-point energy, which the barrier leaves out. Every method's rate has r²SCAN's prefactor, in which any other mode within 15 cm⁻¹ of zero counts as 15. The modes are the whole cell's, at the lower cutoff. Structures and charges are r²SCAN's. A way that was still unjoined after a few rounds of NEBs was dropped, unless those put it under every joined hop, in which case more were run. In, Ga and Zn count as bonded to O, F or N within 2.65, 2.35 and 2.5 Å, and to Cl within 0.35 more. Two anions are bonded within 2.1 Å, or 2.3 with Cl. A metal's count of O leaves out an added O₂. Its bond to O is broken or made if it passes that length by 0.15 Å on both sides.", "film's_making": "The film is modelled by 7 cubic, periodic and stoichiometric cells of 180 atoms, with no surface and no hydrogen of their own. A learned potential cooled each from a melt, at 30 K/ps from 1,900 to 700 K, at no pressure. Most compositions were cooled more slowly, but those like this one then tend to crystallise. 5 more of this film's cells were dropped for beginning to crystallise. r²SCAN relaxed the cells to zero pressure, though a cube keeps a shear stress of about 1 GPa, and aged them: it put a vacancy (neutral, and +2) or a proton at each O, or a hydride beside each metal atom, relaxed, undid that and relaxed again, and kept any form that was over 0.04 eV lower with no O–O or metal–metal bond. A wider search can still find lower ones. A sputtered or ALD film isn't made so, and its structure may differ.", "known_errors": "At 14 sites of seven such defects in two compositions, r²SCAN's search was repeated with about twice the starts and paths. Two, of F and Cl in an O's place, found lower starts and hadn't ended. Of the others' 14 lowest barriers, eight stayed within 0.05 eV, and six fell, by 3 to 23%, so a lower hop is often missed. Converged again in cells four times as large, in r²SCAN at the lower cutoff, 13 barriers moved by 0.06 eV (root mean square; 4% of their mean), and one of them by about 20%. Another, which moves 26 atoms, didn't converge there. At the same structures, 94 r²SCAN barriers, none of them O₂'s, differed in VASP by 0.05 eV (root mean square; 4% of their mean), and the oxide ion's by 9%. Against the RPA at the same structures, 131 barriers of F, Cl, N₂ and the oxide ion differed by 8% in r²SCAN, 4% in HSE06, 5% in DD-PBE0 and 14% in HISS (root mean squares, over their mean of 1.3 eV). These defects' prefactors weren't tested, and nor was the harmonic approximation.", "lab_check": "We know of no measured barrier or rate that is surely this defect's, so these values are unchecked.", "cell": {"atoms": "In72 O108", "side_Å": 13.46, "film's_density_g/cm³": 6.77}, "site": "cell 1, site 159, an O that was chosen at random, apart from its cell's others", "charges": [{"charge": "−1", "start": {"it_is": "a fluoride ion", "its_anions": [{"atom": "F", "its_metals_(and_how_many_O_each_has)": "In at 2.17 Å (5 O), In at 2.26 Å (5 O), In at 2.55 Å (5 O)", "Bader_charge_e": -0.8}]}, "search": "21 relaxations at neighbouring places, 32 NEBs and 33 saddles, some of which may be the same", "hops": [{"hop": "F moves to another place", "its_move_Å": 3.16, "its_metals": {"kept": "none", "lost": "In3", "gained": "In2"}, "saddles_on_the_way": 1, "film's_change": {"furthest_move": "F by 3.16 Å", "move_over_0.5_Å": "1 F and 2 O", "bonds_broken": "1 In–O", "bonds_made": "2 In–O"}, "saddle": {"its_unstable_mode_moves_most": "F", "its_anions": [{"atom": "F", "its_metals_(and_how_many_O_each_has)": "In at 2.17 Å (4 O), In at 2.20 Å (5 O)", "Bader_charge_e": -0.82}], "atoms_within_3.5_Å_of_the_moving_F_xyz": "F 0.00 0.00 0.00; In 0.52 2.10 -0.25; In -0.28 -2.12 0.48; O -1.46 -1.63 -1.41; O 1.13 -1.45 1.92; O 2.13 1.30 0.91; O -1.09 2.02 -1.52; In -1.77 0.34 -2.37; O -2.06 -1.68 1.55; In 2.90 -0.63 0.84; In 0.14 -0.31 3.33", "imaginary_wavenumber_cm⁻¹": 76}, "end": {"it_is": "a fluoride ion", "its_anions": [{"atom": "F", "its_metals_(and_how_many_O_each_has)": "In at 2.22 Å (4 O), In at 2.24 Å (5 O)", "Bader_charge_e": -0.82}]}, "end_over_the_start_eV": {"r²SCAN": 0.01, "HSE06": 0.08, "DD-PBE0": 0.08, "HISS": 0.18, "HSE06, relaxed": 0.09}, "barrier_eV": {"r²SCAN": 0.29, "HSE06": 0.32, "DD-PBE0": 0.32, "HISS": 0.41, "HSE06, relaxed": 0.32}, "barrier's_range_across_methods": {"eV": 0.12, "percent_of_their_mean": 35}, "zero-point_change_eV": 0.0, "rates": {"100 °C": {"prefactor_THz": 0.66, "log10_of_the_rate_per_second": {"r²SCAN": 7.8, "HSE06": 7.5, "DD-PBE0": 7.5, "HISS": 6.3, "HSE06, relaxed": 7.5}, "range_in_decades": 1.6}, "250 °C": {"prefactor_THz": 0.64, "log10_of_the_rate_per_second": {"r²SCAN": 9.0, "HSE06": 8.7, "DD-PBE0": 8.7, "HISS": 7.9, "HSE06, relaxed": 8.7}, "range_in_decades": 1.1}, "400 °C": {"prefactor_THz": 0.64, "log10_of_the_rate_per_second": {"r²SCAN": 9.6, "HSE06": 9.4, "DD-PBE0": 9.4, "HISS": 8.7, "HSE06, relaxed": 9.4}, "range_in_decades": 0.9}}}, {"hop": "F moves to another place", "its_move_Å": 6.02, "its_metals": {"kept": "none", "lost": "In3", "gained": "In4"}, "saddles_on_the_way": 1, "film's_change": {"furthest_move": "F by 6.02 Å", "move_over_0.5_Å": "1 F and 4 O"}, "saddle": {"its_unstable_mode_moves_most": "O", "its_anions": [{"atom": "F", "its_metals_(and_how_many_O_each_has)": "In at 2.07 Å (4 O), In at 2.11 Å (5 O), In at 2.47 Å (5 O)", "Bader_charge_e": -0.79}], "moving_O's_metals": "In at 2.12 Å (5 O), In at 2.16 Å (5 O), In at 2.19 Å (6 O)", "atoms_within_3.5_Å_of_the_moving_O_xyz": "O 0.00 0.00 0.00; In -0.24 1.27 -1.67; In 1.59 1.03 1.05; In -0.64 -1.49 1.48; O 0.49 -0.05 2.62; O -0.99 2.54 -0.25; F 2.72 -0.31 -0.12; O 0.39 -2.82 0.15; In -2.18 1.61 1.15; O 2.21 2.06 -0.81; O -2.31 -0.35 2.09; In 2.23 -2.22 -0.75; O 1.09 0.77 -3.19; O -2.02 0.70 -2.73", "imaginary_wavenumber_cm⁻¹": 79}, "end": {"it_is": "a fluoride ion", "its_anions": [{"atom": "F", "its_metals_(and_how_many_O_each_has)": "In at 2.33 Å (4 O), In at 2.44 Å (5 O), In at 2.49 Å (5 O), In at 2.57 Å (5 O)", "Bader_charge_e": -0.83}]}, "end_over_the_start_eV": {"r²SCAN": 0.32, "HSE06": 0.49, "DD-PBE0": 0.48, "HISS": 0.7, "HSE06, relaxed": 0.48}, "barrier_eV": {"r²SCAN": 1.75, "HSE06": 1.93, "DD-PBE0": 1.92, "HISS": 2.15, "HSE06, relaxed": 1.93}, "barrier's_range_across_methods": {"eV": 0.4, "percent_of_their_mean": 21}, "zero-point_change_eV": -0.03, "rates": {"100 °C": {"prefactor_THz": 2.2, "log10_of_the_rate_per_second": {"r²SCAN": -11.3, "HSE06": -13.7, "DD-PBE0": -13.6, "HISS": -16.7, "HSE06, relaxed": -13.7}, "range_in_decades": 5.4}, "250 °C": {"prefactor_THz": 1.9, "log10_of_the_rate_per_second": {"r²SCAN": -4.6, "HSE06": -6.3, "DD-PBE0": -6.3, "HISS": -8.4, "HSE06, relaxed": -6.3}, "range_in_decades": 3.8}, "400 °C": {"prefactor_THz": 1.8, "log10_of_the_rate_per_second": {"r²SCAN": -0.8, "HSE06": -2.2, "DD-PBE0": -2.2, "HISS": -3.8, "HSE06, relaxed": -2.2}, "range_in_decades": 3.0}}}], "barriers_of_the_other_hops_that_were_found,_in_r²SCAN_at_the_lower_cutoff_eV": [1.83, 1.91, 1.93, 2.46, 2.52]}], "note_on_the_runs": "A run of rough relaxations has up to four, with the time of all and the steps of the longest.", "run_times": ["rough r²SCAN relaxations of a search, in our DFT code, 6 runs (181 atoms): 233 to 4,556 s each on 4 vCPUs (AMD EPYC, Intel Xeon).", "rough r²SCAN bands, with their saddles and descents, in our DFT code, 32 runs (181 atoms): 280 to 6,275 s each on 4 vCPUs (AMD EPYC, Intel Xeon).", "r²SCAN saddle search and single point, in our DFT code, 2 runs (181 atoms): 605 to 1,064 s each on 8 vCPUs (Intel Xeon).", "single points in HSE06, DD-PBE0, HISS, with the search for lower states, in our DFT code, 4 runs (181 atoms): 44 to 62 s each on one H100.", "HSE06 saddle search and single point, in our DFT code, 2 runs (181 atoms): 37 to 41 s each on one H100.", "r²SCAN relaxation and single point, in our DFT code, 2 runs (181 atoms): 249 to 630 s each on 8 vCPUs (AMD EPYC, Intel Xeon).", "HSE06 relaxation and single point, in our DFT code, 2 runs (181 atoms): 21 to 25 s each on one H100.", "the whole cell's rough r²SCAN force constants, by finite differences, in our DFT code, 3 runs (181 atoms): 238 to 302 s each on one H100."]}